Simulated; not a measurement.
{"property": "nucleation of a metal on a surface: a small cluster, flat against heaped", "metal": "Pt", "atoms": 5, "substrate": "monolayer MoTe₂", "series": ["Pt clusters on monolayer MoTe₂, by the number of atoms", "Clusters of 5 atoms on monolayer MoTe₂, by the metal", "Clusters of 5 Pt atoms, by the substrate"], "slab": "It's one free-standing layer. Its cell has 48 atoms.", "method": "Plane-wave PAW DFT, with a dipole correction, a 2×2 k-mesh and 0.03 eV of Gaussian smearing, from which the energies are extrapolated to none. r²SCAN+rVV10 (cutoff 570 eV) chose the structures. PBEsol (420 eV) and rev-vdW-DF2 (420 eV) relaxed those again wherever they give a value, with no wider search. Each of these has its own lattice constant. In the DFT code each final energy had a search for lower electronic states with collinear spins, which doesn't try every magnetic order. There is no spin–orbit, zero-point or thermal term, and no vibrations were calculated. The free atom is in each method's lowest state, which needn't be the real atom's.", "search": "The learned potentials PET-MAD-S v1.6.0 and PET-OMat-S v1.0.0 (with D3) and a third one relaxed 470 random, grown and altered starts, and any that split or came within 4.3 Å of its periodic image was dropped. r²SCAN+rVV10 at 450 eV on a 1×1 k-mesh shifted off Γ began to relax 21 of their low structures, and went on with 8, of which 3 had the full settings. A potential also chose some of the relaxations' steps, but every structure here ends on DFT's own forces (at most 0.06 eV/Å, or 0.08 in the other relaxed methods).", "definitions": "A cluster is heaped if an atom sits on top of others, or stands over 1.2 Å above one and clearly further from the slab, so an upright one counts. Any other is called flat, and can be tilted, puckered or even three-dimensional. Either may be a saddle. One under which a bond of the slab has parted counts apart, as reacted. Reactions, alloying and defects weren't searched for. But for their difference, the energies are of the lower of flat and heaped, and a positive binding is a gain.", "known_errors": "This method missed our own marks against measurements. In r²SCAN+rVV10, dimers' binding on metals had a median error of 47% (0.09 eV; always guessing the measured median gives 34%), too strong in 6 of 14, with the right sign in 10 of 11 changes over 0.1 eV. Lone atoms' binding, nearly all on metals, had a median error of 26% (0.53 eV; always guessing the measured median gives 15%), too strong in 21 of 26, with the right sign in 48 of 62 changes over 0.1 eV. Whether the flat cluster of six is the lower gave the observed wetting in 50 of 59 pairs, and wrongly said 'wets' in 9 and 'does not wet' in 0, while guessing that metals alone are wetted gets 50. No nitride, silica or passivated face was among these. A search of twice the effort from another seed, on 25 random pairs of this sort, ended over 0.1 eV lower for 8 of 129 structures and as much higher for 1 (by at most 1.2 eV, or 11% of that one's binding against free atoms). It found 6 forms that the first hadn't, and missed 3. With a denser mesh (and a metal one layer thicker) or a wider sheet, the binding per atom of 12 clusters of four against free atoms moved by at most 0.09 eV (2%). Heaped less flat moved by at most 0.11 eV (10% of its mean size), but for one case whose new search missed the lowest heap, by 2.0 eV.", "doubts": ["Some of these results are doubtful; see the notes after them."], "energies_eV": {"heaped less flat, for the whole cluster (positive if flat is lower)": {"r²SCAN+rVV10": -0.78, "PBEsol": -0.62, "rev-vdW-DF2": -0.7}, "binding per atom, against lone adatoms": {"r²SCAN+rVV10": 0.58, "PBEsol": 0.56, "rev-vdW-DF2": 0.58}, "binding of the last atom, against a lone adatom": {"r²SCAN+rVV10": 0.67, "PBEsol": 0.64, "rev-vdW-DF2": 0.7}, "energy per atom over the bulk metal": {"r²SCAN+rVV10": 1.92, "PBEsol": 1.85, "rev-vdW-DF2": 1.81}, "binding per atom, against free atoms": {"r²SCAN+rVV10": 4.19, "PBEsol": 4.56, "rev-vdW-DF2": 4.09}, "binding against two clusters, of 3 and 2 atoms": {"r²SCAN+rVV10": 2.17, "PBEsol": 1.91, "rev-vdW-DF2": 2.06}}, "agreement_on_the_sign": {"heaped less flat, for the whole cluster (positive if flat is lower)": "all 3 methods agree", "binding per atom, against lone adatoms": "all 3 methods agree"}, "structures_in_r²SCAN+rVV10": {"surface_cell_ang": [[14.16, 0.0], [7.08, 12.26]], "flat": {"shape": "planar", "raised_atoms": 0, "distances_between_neighbours_ang": [2.61, 2.62, 2.65, 2.66, 2.67, 3.32], "each_atom's_nearest_in_the_slab_ang": ["Te 2.53, Te 2.55, Te 2.60", "Te 2.63, Te 2.65, Te 2.80", "Te 2.74, Te 2.76", "Te 2.66, Te 2.66", "Te 2.52, Te 2.53, Te 2.57"], "heights_over_the_clean_slab's_highest_atom_but_H_ang": [1.28, 1.74, 1.99, 1.91, 1.3], "largest_move_of_a_slab_atom_but_H_ang": 0.28, "bader_charge_e": -1.67, "atoms'_Hirshfeld_moments_muB": [0.0, 0.0, 0.0, 0.0, 0.0], "moment_of_the_cell_muB": 0.0, "highest_filled_and_lowest_empty_level_on_the_mesh_from_the_vacuum_eV": [-4.92, -4.45], "binding_within_the_cluster_lifted_off_and_frozen_eV": 12.56, "binding_of_that_frozen_cluster_to_the_slab_eV": 7.63, "distance_to_its_periodic_image_ang": 9.1, "atoms_from_its_middle_ang": ["Pt 0.95 -1.52 -0.36", "Pt -2.35 0.72 0.09", "Pt 0.29 0.92 0.35", "Pt -1.63 -1.79 0.26", "Pt 2.74 1.67 -0.34"], "nearest_slab_atoms_ang": ["Te 0.86 2.77 -1.61", "Te 2.99 -0.54 -1.55", "Te 1.09 -3.75 -1.55", "Te 4.75 2.73 -1.52", "Te -0.84 -0.33 -1.81", "Te -2.55 2.67 -1.67", "Te -2.45 -3.46 -1.63", "Te -4.25 -0.39 -1.64", "Mo 2.81 1.65 -3.30", "Mo 1.09 -1.53 -3.35"]}, "heaped": {"shape": "three-dimensional", "raised_atoms": 1, "distances_between_neighbours_ang": [2.55, 2.55, 2.58, 2.69, 2.7, 2.88], "each_atom's_nearest_in_the_slab_ang": ["Te 2.54, Te 2.55, Te 2.62", "Te 3.63", "Te 2.52", "Te 2.54, Te 2.55, Te 2.62", "Te 2.54, Te 2.54, Te 2.56"], "heights_over_the_clean_slab's_highest_atom_but_H_ang": [1.31, 2.85, 2.19, 1.31, 1.37], "largest_move_of_a_slab_atom_but_H_ang": 0.28, "bader_charge_e": -1.59, "atoms'_Hirshfeld_moments_muB": [0.0, 0.0, 0.0, 0.0, 0.0], "moment_of_the_cell_muB": 0.0, "highest_filled_and_lowest_empty_level_on_the_mesh_from_the_vacuum_eV": [-4.8, -4.24], "binding_within_the_cluster_lifted_off_and_frozen_eV": 12.74, "binding_of_that_frozen_cluster_to_the_slab_eV": 8.23, "distance_to_its_periodic_image_ang": 10.2, "atoms_from_its_middle_ang": ["Pt -0.50 -1.77 -0.50", "Pt -0.46 0.27 1.04", "Pt 1.97 -1.14 0.38", "Pt 1.28 1.32 -0.50", "Pt -2.29 1.32 -0.43"], "nearest_slab_atoms_ang": ["Te 1.38 -0.79 -2.04", "Te -0.53 2.56 -1.77", "Te -2.48 -0.82 -1.77", "Te 3.21 2.47 -1.70", "Te -0.53 -4.02 -1.70", "Te -4.23 2.44 -1.69", "Mo -0.60 -1.86 -3.53", "Mo 1.32 1.45 -3.53", "Mo -2.34 1.35 -3.50"]}}, "lone_adatom": {"binding_against_the_free_atom_eV": {"r²SCAN+rVV10": 3.61, "PBEsol": 4.0, "rev-vdW-DF2": 3.51}, "in_r²SCAN+rVV10": {"each_atom's_nearest_in_the_slab_ang": ["Te 2.52, Te 2.52, Te 2.52, Mo 2.83"], "heights_over_the_clean_slab's_highest_atom_but_H_ang": [1.17], "largest_move_of_a_slab_atom_but_H_ang": 0.24, "bader_charge_e": -0.49, "atoms'_Hirshfeld_moments_muB": [0.0], "moment_of_the_cell_muB": 0.0, "highest_filled_and_lowest_empty_level_on_the_mesh_from_the_vacuum_eV": [-5.09, -3.74]}}, "free_atom's_unpaired_electrons": {"r²SCAN+rVV10": 2.0, "PBEsol": 2.0, "rev-vdW-DF2": 2.0, "HSE06+D3(BJ)": 2.0}, "bulk_metal_cohesive_energy_eV": {"r²SCAN+rVV10": 6.11, "PBEsol": 6.41, "rev-vdW-DF2": 5.9}, "clean_slab_in_r²SCAN+rVV10": {"band_edges_from_the_vacuum_on_a_3x3_mesh_through_Gamma_eV": [-5.07, -3.9]}, "other_runs": "Those of the lone adatom, the clean slab and the other references are in this pair's record of two atoms, and each smaller cluster's in its own.", "notes_on_the_results": {"doubts": ["The program questioned the state or energy of the free atom in PBEsol (fractionally_occupied_shell) and the free atom in rev-vdW-DF2 (fractionally_occupied_shell)."]}, "run_times": ["relaxations with a learned potential, and not DFT, 5 runs (53 atoms): 1 to 18 s each on one shared H100.", "search for a cluster's structures on the learned potential PET-MAD-S v1.6.0 (53 atoms): 140 s on 8 vCPUs (Intel Xeon).", "search for a cluster's structures on the learned potential PET-OMat-S v1.0.0 (53 atoms): 314 s on 8 vCPUs (AMD EPYC).", "r²SCAN+rVV10 points of a first look at a cluster, in the DFT code, 8 runs (53 atoms): 113 to 327 s each on 8 vCPUs (AMD EPYC, AMD EPYC 9755, Intel Xeon).", "r²SCAN+rVV10 points of a first look at a cluster (first steps chosen on PET-MAD-S v1.6.0, corrected to them), in the DFT code, 8 runs (53 atoms): 154 to 437 s each on 8 vCPUs (AMD EPYC, AMD EPYC 9755, Intel Xeon).", "r²SCAN+rVV10 points of a first look at a cluster (first steps chosen on PET-OMat-S v1.0.0, corrected to them), in the DFT code, 5 runs (53 atoms): 122 to 282 s each on 8 vCPUs (AMD EPYC, Intel Xeon).", "r²SCAN+rVV10 points that relax a cluster (first steps chosen on PET-OMat-S v1.0.0, corrected to them), in the DFT code, 3 runs (53 atoms): 80 to 200 s each on 8 vCPUs (AMD EPYC, Intel Xeon).", "r²SCAN+rVV10 points that relax a cluster (first steps chosen on PET-MAD-S v1.6.0, corrected to them), in the DFT code, 2 runs (53 atoms): 81 to 128 s each on 8 vCPUs (AMD EPYC).", "r²SCAN+rVV10 points that relax a cluster, in the DFT code, 3 runs (53 atoms): 34 to 157 s each on 8 vCPUs (AMD EPYC).", "r²SCAN+rVV10 points that relax a cluster, with the search for lower states (first steps chosen on PET-OMat-S v1.0.0, corrected to them), in the DFT code, 2 runs (53 atoms): 716 to 904 s each on 16 vCPUs (AMD EPYC, Intel Xeon).", "r²SCAN+rVV10 points that relax a cluster, with the search for lower states, in the DFT code (53 atoms): 367 s on 16 vCPUs (AMD EPYC).", "PBEsol points that relax a cluster, with the search for lower states (first steps chosen on PET-OMat-S v1.0.0, corrected to them), in the DFT code (53 atoms): 309 s on 16 vCPUs (Intel Xeon).", "rev-vdW-DF2 points that relax a cluster, with the search for lower states (first steps chosen on PET-OMat-S v1.0.0, corrected to them), in the DFT code (53 atoms): 185 s on 16 vCPUs (AMD EPYC).", "r²SCAN+rVV10 single points of a cluster lifted off its slab, with the search for lower states, in the DFT code, 2 runs (5 atoms): 477 to 866 s each on 8 vCPUs (AMD EPYC, AMD EPYC 9755).", "PBEsol points that relax a cluster, with the search for lower states, in the DFT code (53 atoms): 136 s on 16 vCPUs (AMD EPYC).", "rev-vdW-DF2 points that relax a cluster, with the search for lower states, in the DFT code (53 atoms): 201 s on 16 vCPUs (AMD EPYC)."]}